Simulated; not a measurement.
{"formula": "RaTa2O6", "space_group": "Pbam", "property": "effective masses", "method": {"name": "r²SCAN without spin–orbit coupling or phonons, as the bare bands' conductivity masses, averaged over each edge's carriers at 300 K", "program": "The DFT code and BoltzTraP2 26.3.1", "known_error": "In our tests against HSE06 with spin–orbit coupling, r²SCAN's mean masses were 8% off for the electrons of 12 semiconductors and 13% off for the holes of nine, which were mostly too light."}, "notes": ["A carrier's mass is the harmonic mean over directions.", "The distance to the next band is the least at one k-point, among the states within 0.1 eV of the edge.", "Coordinates of k are in the reciprocal axes of the conventional cell.", "The remaining notes are on the crystal's structure and ground state.", "Nearly all the compounds of Ra from which the hull is built are copies of like elements' compounds, so a missing competing phase is likelier than usual.", "In a wide-gap oxide of Ti, V, Nb, Ta, Mo or W, the gap in r²SCAN is typically 0 to 15% below the measured edge of absorption, by our tests."], "values": {"electron_mass_mₑ": 1.3, "electron_masses_by_direction_mₑ": {"along c": 0.73, "along b": 1.9, "along a": 2.5}, "electron_density_of_states_mass_mₑ": 1.5, "effective_density_of_conduction_states_at_300_K_per_cm3": 4.8e+19, "conduction_bottom_at": "Γ", "distance_to_the_next_conduction_band_eV": 0.18, "hole_mass_mₑ": 2.3, "hole_masses_by_direction_mₑ": {"along c": 1.0, "along b": 4.3, "along a": 7.8}, "hole_density_of_states_mass_mₑ": 3.0, "effective_density_of_valence_states_at_300_K_per_cm3": 1.3e+20, "valence_top_at": "zone-boundary point k = (0, 0, 0.5)", "distance_to_the_next_valence_band_eV": 0.0}, "structure": {"cell": {"a": 6.213, "b": 10.467, "c": 3.933}, "sites": [["Ra", "2a", 0, 0, 0], ["Ta", "4h", 0.0471, 0.3496, 0.5], ["O", "4g", 0.0788, 0.3442, 0], ["O", "4h", 0.1291, 0.7997, 0.5], ["O", "4h", 0.1913, 0.5337, 0.5]], "relaxed_in": "r²SCAN", "starting_structure": "a guess, made by putting other elements into another crystal's structure, with its cell estimated from like compounds, by learned potentials and a fit to DFT's volumes"}, "ground_state": {"method": "r²SCAN", "program": "dft", "energy_above_hull_meV_per_atom": 0, "magnetic_order": "none"}, "notes_on_the_results": {"notes": ["The remaining notes are on the crystal's structure and ground state.", "The crystal's relaxation began in space group P2_1/c with 18 atoms in the primitive cell, and ended within 0.03 Å of the higher symmetry of space group Pbam."]}, "run_times": {"this_property": ["r²SCAN single point with band energies, 5 runs (18 atoms, 36 k-points): from 6 s (bands at 46 k-points) to 57 s (bands at 247 k-points) on 16 vCPUs (Intel Xeon), summing to 2.7 min.", "r²SCAN single point with band energies (18 atoms, 36 k-points, bands at 35 k-points): 25 s on 4 vCPUs (Intel Xeon).", "BoltzTraP2, band interpolation and Boltzmann transport (18 atoms, 8 bands, 509 irreducible k-points): 23 s on 4 vCPUs (AMD EPYC).", "Together these used 46 vCPU-minutes."]}}